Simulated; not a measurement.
{"material": "P2₁/c LaTaO₄(001) on Cmc2₁ Si₂N₂O(100)", "family": "junctions of semiconductors and insulators", "design": {"substrate": "Si2N2O", "film": "LaTaO4", "fit": 1}, "method": "One abrupt interface between two stoichiometric slabs in vacuum, at 0 K, with the film strained to the substrate. The bulk runs that line the slabs up are on that build too, but HSE06's edges are from an earlier one, and keep the places that they have there against the middle of r²SCAN+rVV10's gap. Indices are on the axes of each space group's standard setting. Each crystal was relaxed beforehand in r²SCAN+rVV10 in VASP. The learned potential PET-MAD ranked its faces and endings, and with D3 chose the arrangement, and but for magnetic metals and some other magnets set the film's thinning and inner displacements and each slab's far face, which DFT at first holds as they are. On earlier builds of our DFT code (PAW, 480 eV, dipole correction), r²SCAN+rVV10 first relaxed up to 6 Å on each side of the interface, and the same atoms of each slab alone, for up to three pairs of endings. The reported pair is the one that then had the highest work of separation less the cost of its two cuts, which is the potential's less what the bare slabs gain in DFT. Our DFT code's own optimiser moved every atom of the film, in the joined cell and alone, and the substrate's outer layers in the joined cell. The bare substrate stayed as it was. Band edges are those of the unstrained bulk crystals in HSE06, plus any spin–orbit shift, lined up by the atoms' potentials in each slab's middle, and followed to the interface along any field there. The spin–orbit shifts of LaTaO₄ are from r²SCAN in VASP.", "check_against_measurements": {"summary": "The valence offsets were compared with published measurements on 103 pairs, whatever face was measured, and the conduction offsets on 40, many of them derived from measured gaps. They were 0.91 and 0.93 eV off (root mean square). Half of the valence offsets were within 0.38 eV, but 19 missed by over 1 eV, and the worst by 3.9 eV. Sorted afterwards, those with a face that is said to be made neutral by a partly filled plane, or with a warning of a field, did no better than predicting no change, and those with a gap of over 6 eV were about 1.2 eV off. The work and the dipole are unchecked. About a fifth of the library was added after this comparison: most of its magnets, ordered alloys and semimetals, every crystal of over 24 atoms, and those with Pr, Nd or a noble gas.", "properties": {"valence offset": {"bar": "missed, with a mean error in a change of 0.92 eV, against a bar of 0.35 and 1.76 for predicting no change", "least_change_taken_as_resolved": "0.95 eV"}, "conduction offset": {"bar": "missed, with a mean error in a change of 0.70 eV, against a bar of 0.35 and 1.42 for predicting no change", "least_change_taken_as_resolved": "0.95 eV"}}}, "warnings": ["Nothing tests how far the two crystals would react in time, or whether this interface could be grown. Other faces, endings or oxygen contents can give very different values."], "caution": "Some of these results are doubtful; see the notes after them.", "substrate": {"formula": "Si2N2O", "space_group": "Cmc2_1", "lattice_lengths_A": [8.874, 5.489, 4.849], "face": "(100)", "cells_in_the_ending": 1, "outer_planes_before_relaxing": "O, Si₂ at 1.6 Å, N₂ at 1.9 Å, N₂ at 2.5 Å (the cut goes through a plane of O₂, and leaves it partly filled, with O)", "on_the_relaxed_bare_face": "each element's outermost atom lies at a depth of 0.0 Å for O, 1.5 Å for Si and 1.9 Å for N", "hse06_gap_eV": 6.65, "r2scan_rvv10_gap_without_spin_orbit_coupling_eV": 5.56, "spin_orbit_coupling_included": false, "bare_ionisation_energy_eV": null, "bare_electron_affinity_eV": null}, "film": {"formula": "LaTaO4", "space_group": "P2_1/c", "lattice_lengths_A": [7.617, 5.561, 7.799], "face": "(001)", "cells_in_the_ending": 1, "outer_planes_before_relaxing": "O, La at 0.3 Å, O₂ at 0.8 Å, TaO at 1.2 Å", "on_the_relaxed_bare_face": "each element's outermost atom lies at a depth of 0.0 Å for O, 0.4 Å for La and 1.4 Å for Ta", "note": "The lattice lengths are the unstrained crystal's, and the bare levels the strained film's.", "hse06_gap_eV": 4.98, "r2scan_rvv10_gap_without_spin_orbit_coupling_eV": 3.99, "spin_orbit_coupling_included": true, "bare_ionisation_energy_eV": 6.4, "bare_electron_affinity_eV": 1.42}, "fit": "2 cells of LaTaO₄(001) on 3 of Si₂N₂O(100), with [010] along [010], in 79.9 Å² and 270 atoms; the film is strained by −1.3% and −4.5% in the plane, and started at +2.8% along its normal", "values": {"valence_offset_eV": 1.41, "conduction_offset_eV": -0.26, "work_of_separation_J_per_m2": null, "shortest_distance_across_A": 1.57, "interface_dipole_eV": null, "alignment": "straddling (type I), with the lower conduction edge in LaTaO₄ and the higher valence edge in LaTaO₄"}, "standard_errors": {}, "definitions": {"valence_offset_eV": "The film's valence edge less the substrate's.", "conduction_offset_eV": "The film's conduction edge less the substrate's.", "work_of_separation_J_per_m2": "The energy to part the interface into two relaxed slabs, with the film still strained.", "shortest_distance_across_A": "The shortest distance between an atom of the substrate and one of the film.", "interface_dipole_eV": "How far joining raises the film's levels against the substrate's, from where a common vacuum level puts them."}, "search": ["Si₂N₂O ends, before relaxing and in one cell of its face, in O, Si₂ at 1.6 Å, N₂ at 1.9 Å, N₂ at 2.5 Å (the cut goes through a plane of O₂, and leaves it partly filled, with O)", "LaTaO₄ ends, before relaxing and in one cell of its face, in O, La at 0.3 Å, O₂ at 0.8 Å, TaO at 1.2 Å"], "other_endings": [], "bonding": "shortest distance across 1.57 Å (O–Si, the film's atom first); contacts within 1.17 times their covalent radii and 0.7 Å of both atoms' shortest: O–Si 1.3 per nm² at 1.57 Å, Ta–O 1.3 per nm² at 2.15 Å, La–O 2.5 per nm² at 2.29–2.32 Å", "structure": {"cell_A": [[0.0, 5.489, 0.0], [-14.547, 0.0, 0.0], [0.0, 0.0, 56.0]], "symbols": "O Si Si N N N N Si Si O O Si Si N N N N Si Si O O Si Si N N N N Si Si O O Si Si N N N N Si Si O O Si Si N N N N Si Si O O Si Si N N N N Si Si O O Si Si N N N N Si Si O O Si Si N N N N Si Si O O Si Si N N N N Si Si O O Si Si N N N N Si Si O O Si Si N N N N Si Si O O Si Si N N N N Si Si O O Si Si N N N N Si Si O O Si Si N N N N Si Si O O Si Si N N N N Si Si O O La O O Ta O O Ta O O La O O La O O Ta O O Ta O O La O O La O O Ta O O Ta O O La O O La O O Ta O O Ta O O La O O La O O Ta O O Ta O O La O O La O O Ta O O Ta O O La O O La O O Ta O O Ta O O La O O La O O Ta O O Ta O O La O O La O O Ta O O Ta O O La O O La O O Ta O O Ta O O La O", "substrate_atoms": 150, "positions_from_the_learned_potential_A": [[-9.36, 1.61, 6.83], [-4.79, 1.88, 8.3], [-7.3, 3.49, 8.86], [-6.48, 2.06, 8.87], [-8.94, 3.45, 8.9], [-8.95, 0.74, 9.49], [-6.49, 4.84, 9.39], [-7.29, 0.85, 9.79], [-4.82, 4.72, 9.8], [-9.47, 4.32, 11.36], [-6.99, 1.15, 11.36], [-4.85, 4.66, 12.93], [-7.27, 0.83, 12.93], [-6.52, 4.81, 13.29], [-8.95, 0.68, 13.29], [-8.95, 3.43, 13.87], [-6.52, 2.06, 13.87], [-7.27, 3.57, 14.23], [-4.85, 1.91, 14.23], [-9.44, 1.57, 15.8], [-7.02, 3.92, 15.8], [-4.85, 1.91, 17.37], [-7.27, 3.57, 17.37], [-6.52, 2.06, 17.73], [-8.95, 3.43, 17.73], [-8.95, 0.68, 18.31], [-6.52, 4.81, 18.31], [-7.27, 0.83, 18.67], [-4.85, 4.66, 18.67], [-9.44, 4.32, 20.24], [-7.02, 1.17, 20.24], [-4.85, 4.66, 21.81], [-7.27, 0.83, 21.81], [-6.52, 4.81, 22.17], [-8.95, 0.68, 22.17], [-8.95, 3.43, 22.74], [-6.52, 2.06, 22.74], [-7.27, 3.57, 23.11], [-4.85, 1.91, 23.11], [-9.35, 1.55, 24.65], [-7.07, 3.96, 24.67], [-4.84, 1.85, 26.26], [-7.19, 3.52, 26.22], [-6.54, 1.96, 26.42], [-8.92, 3.36, 26.62], [-8.96, 0.65, 27.14], [-6.54, 4.74, 27.2], [-7.23, 0.8, 27.51], [-4.9, 4.61, 27.8], [-7.03, 1.33, 28.96], [-4.51, 1.61, 6.83], [-14.49, 1.88, 8.3], [-2.45, 3.49, 8.86], [-1.63, 2.06, 8.87], [-4.09, 3.45, 8.9], [-4.1, 0.74, 9.49], [-1.65, 4.84, 9.39], [-2.44, 0.85, 9.79], [-14.52, 4.72, 9.8], [-4.63, 4.32, 11.36], [-2.14, 1.15, 11.36], [-0.0, 4.66, 12.93], [-2.43, 0.83, 12.93], [-1.68, 4.81, 13.29], [-4.1, 0.68, 13.29], [-4.1, 3.43, 13.87], [-1.68, 2.06, 13.87], [-2.43, 3.57, 14.23], [-0.0, 1.91, 14.23], [-4.59, 1.57, 15.8], [-2.17, 3.92, 15.8], [-0.0, 1.91, 17.37], [-2.43, 3.57, 17.37], [-1.68, 2.06, 17.73], [-4.1, 3.43, 17.73], [-4.1, 0.68, 18.31], [-1.68, 4.81, 18.31], [-2.43, 0.83, 18.67], [-0.0, 4.66, 18.67], [-4.59, 4.32, 20.24], [-2.17, 1.17, 20.24], [-0.0, 4.66, 21.81], [-2.43, 0.83, 21.81], [-1.68, 4.81, 22.17], [-4.1, 0.68, 22.17], [-4.1, 3.43, 22.74], [-1.68, 2.06, 22.74], [-2.43, 3.57, 23.11], [-0.0, 1.91, 23.11], [-4.5, 1.6, 24.68], [-2.21, 3.83, 24.73], [-0.09, 1.88, 26.27], [-2.53, 3.5, 26.3], [-1.71, 2.02, 26.74], [-4.15, 3.37, 26.77], [-4.12, 0.63, 27.27], [-1.7, 4.76, 27.21], [-2.49, 0.79, 27.74], [-0.07, 4.7, 27.15], [-2.18, 0.93, 29.31], [-14.21, 1.61, 6.83], [-9.64, 1.88, 8.3], [-12.15, 3.49, 8.86], [-11.33, 2.06, 8.87], [-13.79, 3.45, 8.9], [-13.8, 0.74, 9.49], [-11.34, 4.84, 9.39], [-12.14, 0.85, 9.79], [-9.67, 4.72, 9.8], [-14.32, 4.32, 11.36], [-11.84, 1.15, 11.36], [-9.7, 4.66, 12.93], [-12.12, 0.83, 12.93], [-11.37, 4.81, 13.29], [-13.8, 0.68, 13.29], [-13.8, 3.43, 13.87], [-11.37, 2.06, 13.87], [-12.12, 3.57, 14.23], [-9.7, 1.91, 14.23], [-14.29, 1.57, 15.8], [-11.87, 3.92, 15.8], [-9.7, 1.91, 17.37], [-12.12, 3.57, 17.37], [-11.37, 2.06, 17.73], [-13.8, 3.43, 17.73], [-13.8, 0.68, 18.31], [-11.37, 4.81, 18.31], [-12.12, 0.83, 18.67], [-9.7, 4.66, 18.67], [-14.29, 4.32, 20.24], [-11.87, 1.17, 20.24], [-9.7, 4.66, 21.81], [-12.12, 0.83, 21.81], [-11.37, 4.81, 22.17], [-13.8, 0.68, 22.17], [-13.8, 3.43, 22.74], [-11.37, 2.06, 22.74], [-12.12, 3.57, 23.11], [-9.7, 1.91, 23.11], [-14.35, 1.6, 24.71], [-11.95, 3.99, 24.67], [-9.7, 1.88, 26.18], [-12.13, 3.49, 26.18], [-11.4, 1.97, 26.35], [-13.79, 3.35, 26.67], [-13.79, 0.64, 27.15], [-11.38, 4.73, 27.13], [-12.07, 0.83, 27.48], [-9.73, 4.69, 27.13], [-11.74, 1.38, 28.89], [-12.8, 1.65, 49.17], [-11.65, 3.76, 48.9], [-9.49, 5.17, 48.62], [-9.71, 2.63, 48.49], [-8.35, 3.88, 47.92], [-13.95, 4.71, 48.34], [-7.6, 2.07, 47.24], [-13.23, 1.09, 47.45], [-11.78, 5.26, 47.1], [-12.0, 2.49, 46.9], [-9.88, 1.09, 46.58], [-8.6, 4.44, 46.15], [-13.53, 0.75, 45.3], [-12.5, 4.0, 45.06], [-10.17, 2.56, 44.71], [-10.54, 5.21, 44.51], [-9.05, 3.98, 44.14], [-7.38, 3.02, 44.16], [-8.31, 0.26, 43.52], [-13.94, 1.26, 43.35], [-12.41, 2.48, 43.15], [-12.76, 5.32, 42.98], [-10.51, 1.24, 42.58], [-9.36, 3.48, 42.31], [-7.05, 1.59, 41.47], [-13.15, 3.82, 41.14], [-10.94, 5.23, 40.78], [-11.25, 2.59, 40.59], [-9.76, 3.84, 40.23], [-8.1, 4.81, 40.28], [-9.02, 2.06, 39.59], [-7.39, 1.04, 39.42], [-13.14, 5.3, 39.22], [-13.49, 2.47, 39.05], [-11.25, 1.08, 38.66], [-10.11, 4.31, 38.38], [-7.78, 0.72, 37.54], [-13.9, 3.96, 37.21], [-11.66, 2.57, 36.84], [-12.0, 5.21, 36.65], [-10.51, 3.97, 36.3], [-8.85, 2.97, 36.35], [-9.74, 0.27, 35.66], [-8.12, 1.27, 35.63], [-13.93, 2.49, 35.23], [-6.93, 5.36, 35.09], [-12.0, 1.25, 34.72], [-10.86, 3.47, 34.52], [-8.55, 1.72, 33.72], [-7.29, 3.88, 33.16], [-12.47, 5.22, 32.94], [-12.71, 2.61, 32.75], [-11.22, 3.88, 32.3], [-9.62, 4.89, 32.63], [-10.5, 2.02, 31.61], [-8.82, 1.18, 31.93], [-7.48, 5.44, 31.38], [-7.72, 2.53, 31.3], [-12.75, 1.11, 30.91], [-11.62, 4.39, 30.61], [-5.53, 1.65, 49.17], [-4.38, 3.76, 48.9], [-2.22, 5.17, 48.62], [-2.43, 2.63, 48.49], [-1.08, 3.88, 47.92], [-6.68, 4.71, 48.34], [-0.32, 2.07, 47.24], [-5.95, 1.09, 47.45], [-4.5, 5.26, 47.1], [-4.73, 2.49, 46.9], [-2.6, 1.09, 46.58], [-1.33, 4.44, 46.15], [-6.26, 0.75, 45.3], [-5.22, 4.0, 45.06], [-2.89, 2.56, 44.71], [-3.27, 5.21, 44.51], [-1.78, 3.98, 44.14], [-0.11, 3.02, 44.16], [-1.03, 0.26, 43.52], [-6.67, 1.26, 43.35], [-5.14, 2.48, 43.15], [-5.48, 5.32, 42.98], [-3.24, 1.24, 42.58], [-2.08, 3.48, 42.31], [-14.33, 1.59, 41.47], [-5.88, 3.82, 41.14], [-3.66, 5.23, 40.78], [-3.97, 2.59, 40.59], [-2.49, 3.84, 40.23], [-0.82, 4.81, 40.28], [-1.75, 2.06, 39.59], [-0.12, 1.04, 39.42], [-5.87, 5.3, 39.22], [-6.22, 2.47, 39.05], [-3.97, 1.08, 38.66], [-2.84, 4.31, 38.38], [-0.5, 0.72, 37.54], [-6.63, 3.96, 37.21], [-4.39, 2.57, 36.84], [-4.73, 5.21, 36.65], [-3.24, 3.97, 36.3], [-1.58, 2.97, 36.35], [-2.55, 0.22, 35.56], [-0.89, 1.29, 35.32], [-6.59, 2.49, 35.32], [-14.32, 5.32, 35.06], [-4.79, 1.14, 34.69], [-3.52, 3.41, 34.41], [-1.31, 1.65, 33.48], [-0.06, 3.89, 33.06], [-5.12, 5.1, 32.65], [-5.4, 2.48, 32.76], [-3.84, 3.71, 32.56], [-2.47, 4.98, 32.2], [-3.25, 2.3, 31.4], [-1.61, 1.12, 31.2], [-0.2, 5.36, 31.13], [-0.4, 2.48, 31.0], [-5.59, 1.12, 30.66], [-4.78, 4.51, 29.38]], "relaxed_positions_A": [[-9.36, 1.61, 6.83], [-4.79, 1.88, 8.3], [-7.3, 3.49, 8.86], [-6.48, 2.06, 8.87], [-8.94, 3.45, 8.9], [-8.95, 0.74, 9.49], [-6.49, 4.84, 9.39], [-7.29, 0.85, 9.79], [-4.82, 4.72, 9.8], [-9.47, 4.32, 11.36], [-6.99, 1.15, 11.36], [-4.85, 4.66, 12.93], [-7.27, 0.83, 12.93], [-6.52, 4.81, 13.29], [-8.95, 0.68, 13.29], [-8.95, 3.43, 13.87], [-6.52, 2.06, 13.87], [-7.27, 3.57, 14.23], [-4.85, 1.91, 14.23], [-9.44, 1.57, 15.8], [-7.02, 3.92, 15.8], [-4.85, 1.91, 17.37], [-7.27, 3.57, 17.37], [-6.52, 2.06, 17.73], [-8.95, 3.43, 17.73], [-8.95, 0.68, 18.31], [-6.52, 4.81, 18.31], [-7.27, 0.83, 18.67], [-4.85, 4.66, 18.67], [-9.44, 4.32, 20.24], [-7.02, 1.17, 20.24], [-4.85, 4.66, 21.81], [-7.27, 0.83, 21.81], [-6.52, 4.81, 22.17], [-8.95, 0.68, 22.17], [-8.95, 3.43, 22.74], [-6.52, 2.06, 22.74], [-7.27, 3.57, 23.11], [-4.85, 1.91, 23.11], [-9.35, 1.55, 24.64], [-7.07, 3.97, 24.66], [-4.82, 1.84, 26.25], [-7.18, 3.51, 26.22], [-6.53, 1.95, 26.39], [-8.91, 3.34, 26.61], [-8.94, 0.64, 27.11], [-6.53, 4.74, 27.17], [-7.21, 0.8, 27.5], [-4.89, 4.61, 27.79], [-7.0, 1.33, 28.94], [-4.51, 1.61, 6.83], [-14.49, 1.88, 8.3], [-2.45, 3.49, 8.86], [-1.63, 2.06, 8.87], [-4.09, 3.45, 8.9], [-4.1, 0.74, 9.49], [-1.65, 4.84, 9.39], [-2.44, 0.85, 9.79], [-14.52, 4.72, 9.8], [-4.63, 4.32, 11.36], [-2.14, 1.15, 11.36], [-0.0, 4.66, 12.93], [-2.43, 0.83, 12.93], [-1.68, 4.81, 13.29], [-4.1, 0.68, 13.29], [-4.1, 3.43, 13.87], [-1.68, 2.06, 13.87], [-2.43, 3.57, 14.23], [-0.0, 1.91, 14.23], [-4.59, 1.57, 15.8], [-2.17, 3.92, 15.8], [-0.0, 1.91, 17.37], [-2.43, 3.57, 17.37], [-1.68, 2.06, 17.73], [-4.1, 3.43, 17.73], [-4.1, 0.68, 18.31], [-1.68, 4.81, 18.31], [-2.43, 0.83, 18.67], [-0.0, 4.66, 18.67], [-4.59, 4.32, 20.24], [-2.17, 1.17, 20.24], [-0.0, 4.66, 21.81], [-2.43, 0.83, 21.81], [-1.68, 4.81, 22.17], [-4.1, 0.68, 22.17], [-4.1, 3.43, 22.74], [-1.68, 2.06, 22.74], [-2.43, 3.57, 23.11], [-0.0, 1.91, 23.11], [-4.49, 1.59, 24.66], [-2.19, 3.84, 24.71], [-0.09, 1.87, 26.27], [-2.51, 3.51, 26.3], [-1.71, 2.02, 26.72], [-4.14, 3.37, 26.73], [-4.11, 0.63, 27.25], [-1.7, 4.77, 27.19], [-2.48, 0.81, 27.8], [-0.07, 4.69, 27.19], [-2.19, 0.94, 29.33], [-14.21, 1.61, 6.83], [-9.64, 1.88, 8.3], [-12.15, 3.49, 8.86], [-11.33, 2.06, 8.87], [-13.79, 3.45, 8.9], [-13.8, 0.74, 9.49], [-11.34, 4.84, 9.39], [-12.14, 0.85, 9.79], [-9.67, 4.72, 9.8], [-14.32, 4.32, 11.36], [-11.84, 1.15, 11.36], [-9.7, 4.66, 12.93], [-12.12, 0.83, 12.93], [-11.37, 4.81, 13.29], [-13.8, 0.68, 13.29], [-13.8, 3.43, 13.87], [-11.37, 2.06, 13.87], [-12.12, 3.57, 14.23], [-9.7, 1.91, 14.23], [-14.29, 1.57, 15.8], [-11.87, 3.92, 15.8], [-9.7, 1.91, 17.37], [-12.12, 3.57, 17.37], [-11.37, 2.06, 17.73], [-13.8, 3.43, 17.73], [-13.8, 0.68, 18.31], [-11.37, 4.81, 18.31], [-12.12, 0.83, 18.67], [-9.7, 4.66, 18.67], [-14.29, 4.32, 20.24], [-11.87, 1.17, 20.24], [-9.7, 4.66, 21.81], [-12.12, 0.83, 21.81], [-11.37, 4.81, 22.17], [-13.8, 0.68, 22.17], [-13.8, 3.43, 22.74], [-11.37, 2.06, 22.74], [-12.12, 3.57, 23.11], [-9.7, 1.91, 23.11], [-14.33, 1.59, 24.7], [-11.94, 3.99, 24.66], [-9.69, 1.87, 26.18], [-12.12, 3.48, 26.19], [-11.39, 1.96, 26.34], [-13.78, 3.35, 26.66], [-13.77, 0.63, 27.14], [-11.37, 4.73, 27.11], [-12.05, 0.82, 27.49], [-9.71, 4.68, 27.14], [-11.68, 1.36, 28.88], [-12.72, 1.61, 49.23], [-11.55, 3.74, 48.88], [-9.45, 5.12, 48.6], [-9.66, 2.58, 48.44], [-8.3, 3.85, 47.88], [-13.89, 4.67, 48.35], [-7.51, 2.02, 47.27], [-13.16, 1.06, 47.54], [-11.75, 5.24, 47.07], [-11.97, 2.43, 46.89], [-9.83, 1.05, 46.53], [-8.56, 4.39, 46.13], [-13.53, 0.68, 45.27], [-12.41, 3.92, 45.02], [-10.17, 2.54, 44.68], [-10.51, 5.18, 44.48], [-9.05, 3.93, 44.03], [-7.37, 2.99, 44.15], [-8.3, 0.23, 43.41], [-13.89, 1.17, 43.47], [-12.43, 2.42, 43.08], [-12.75, 5.26, 42.9], [-10.54, 1.18, 42.5], [-9.42, 3.43, 42.24], [-7.05, 1.54, 41.43], [-13.18, 3.78, 41.08], [-10.98, 5.19, 40.7], [-11.29, 2.54, 40.51], [-9.83, 3.79, 40.12], [-8.14, 4.73, 40.26], [-9.07, 1.99, 39.51], [-7.4, 1.03, 39.6], [-13.21, 5.28, 39.12], [-13.54, 2.45, 38.96], [-11.3, 1.04, 38.55], [-10.16, 4.29, 38.32], [-7.8, 0.66, 37.54], [-13.94, 3.92, 37.09], [-11.75, 2.54, 36.78], [-12.05, 5.17, 36.56], [-10.57, 3.92, 36.2], [-8.89, 2.96, 36.4], [-9.8, 0.24, 35.64], [-8.14, 1.21, 35.72], [-13.99, 2.42, 35.13], [-6.98, 5.31, 35.1], [-12.04, 1.2, 34.63], [-10.87, 3.4, 34.43], [-8.6, 1.67, 33.72], [-7.33, 3.82, 33.2], [-12.49, 5.18, 32.85], [-12.73, 2.56, 32.68], [-11.25, 3.82, 32.19], [-9.66, 4.82, 32.54], [-10.53, 1.96, 31.58], [-8.84, 1.15, 31.95], [-7.48, 5.4, 31.42], [-7.76, 2.49, 31.29], [-12.82, 1.06, 30.87], [-11.68, 4.32, 30.49], [-5.43, 1.61, 49.26], [-4.27, 3.73, 48.9], [-2.16, 5.12, 48.59], [-2.36, 2.58, 48.46], [-1.01, 3.84, 47.88], [-6.63, 4.67, 48.35], [-0.25, 2.02, 47.24], [-5.89, 1.05, 47.58], [-4.46, 5.23, 47.11], [-4.69, 2.42, 46.92], [-2.55, 1.05, 46.55], [-1.25, 4.4, 46.12], [-6.26, 0.68, 45.34], [-5.14, 3.93, 45.06], [-2.87, 2.54, 44.69], [-3.23, 5.17, 44.52], [-1.75, 3.94, 44.06], [-0.09, 2.99, 44.13], [-1.04, 0.23, 43.37], [-6.62, 1.18, 43.54], [-5.14, 2.43, 43.15], [-5.46, 5.27, 42.95], [-3.28, 1.17, 42.56], [-2.1, 3.42, 42.24], [-14.32, 1.53, 41.34], [-5.91, 3.77, 41.16], [-3.66, 5.18, 40.72], [-4.0, 2.54, 40.58], [-2.5, 3.77, 40.23], [-0.86, 4.74, 40.23], [-1.82, 2.01, 39.45], [-0.12, 1.05, 39.48], [-5.91, 5.27, 39.24], [-6.23, 2.43, 39.04], [-4.05, 1.06, 38.64], [-2.83, 4.31, 38.33], [-0.55, 0.69, 37.36], [-6.66, 3.94, 37.23], [-4.39, 2.54, 36.79], [-4.76, 5.18, 36.68], [-3.21, 3.97, 36.42], [-1.61, 2.95, 36.31], [-2.59, 0.18, 35.49], [-0.89, 1.18, 35.48], [-6.65, 2.44, 35.34], [-14.33, 5.25, 34.97], [-4.83, 1.1, 34.72], [-3.53, 3.36, 34.44], [-1.35, 1.58, 33.34], [-0.12, 3.82, 33.02], [-5.12, 5.04, 32.69], [-5.44, 2.42, 32.77], [-3.86, 3.64, 32.62], [-2.48, 4.85, 32.18], [-3.32, 2.2, 31.4], [-1.61, 1.13, 31.39], [-0.23, 5.33, 31.1], [-0.39, 2.45, 30.97], [-5.6, 1.07, 30.74], [-4.78, 4.48, 29.35]], "largest_force_eV_per_A": 0.021}, "notes_on_the_results": {"warnings": ["Alone, the slab of Si₂N₂O has states deep in its gap, as a face that isn't fully reconstructed does. Its bare levels, the dipole and the work may therefore be far from a real surface's, and so may the line-up where the crystals hardly bond.", "The slab of LaTaO₄ carries a field, by which its levels are put 0.20 eV higher at the interface than in its middle. The values are less sure for that.", "In the slab of LaTaO₄, the elements' potentials have shifted from the bulk's by amounts that differ by 0.28 eV, and their mean places its edges.", "The joined cell has rearranged, moving an atom of O in LaTaO₄ by 1.3 Å, and another search could end elsewhere.", "The crystals have begun to react or mix, and the values include that. These atoms have lost at least half of their shortest bonds to their own crystal, and are bonded to the other: 1 O of LaTaO₄ (from Ta to Si).", "Alone, the slab of Si₂N₂O has rearranged, moving an atom of O by 1.6 Å. Its bare levels are that slab's, and the work is measured against it.", "The film is thin, and has vacuum above it, so one under an electrode could keep more polarisation. Where the cell is wide enough, it may have lost its field by splitting into columns that are polarised in opposite directions, in a pattern that depends on the cell and can differ between the joined cell and the film alone. The comparison with measurements had nearly rigid films, and doesn't test a freed one."], "why_null": "Values of bare_ionisation_energy_eV, bare_electron_affinity_eV, work_of_separation_J_per_m2 and interface_dipole_eV that aren't known to be sound are left out."}, "run_times": ["structure search with the learned potential PET-MAD and D3 (270 atoms): 907 s on 16 vCPUs (AMD EPYC).", "r²SCAN+rVV10 potentials and edges of a bulk crystal in our DFT code, 2 runs (10 to 24 atoms): 8 to 12 s each on 16 vCPUs (AMD EPYC).", "HSE06 band edges of a bulk crystal in our DFT code (10 atoms): 7 s on 16 vCPUs (AMD EPYC).", "HSE06 band edges of a bulk crystal in our DFT code (24 atoms): 14 s on 60 vCPUs (AMD EPYC).", "r²SCAN+rVV10 relaxation of a slab in our DFT code, 4 runs (120 to 270 atoms): 179 to 4,281 s each on 16 vCPUs (AMD EPYC, Intel Xeon).", "r²SCAN+rVV10 single point of a slab in our DFT code, 3 runs (120 to 270 atoms): 58 to 559 s each on 16 vCPUs (AMD EPYC, Intel Xeon).", "r²SCAN+rVV10 single point of a slab in our DFT code, 4 runs (120 to 270 atoms): 83 to 1,213 s each on 16 vCPUs (Intel Xeon).", "r²SCAN+rVV10 single point of a slab in our DFT code (150 atoms): 429 s on 8 vCPUs (Intel Xeon).", "potentials and band edges of a bulk crystal in our DFT code, in r²SCAN+rVV10, 2 runs (10 to 24 atoms): 9 to 13 s each on 16 vCPUs (Intel Xeon).", "r²SCAN+rVV10 relaxation of a slab in our DFT code, by its own optimiser, 2 runs (120 to 270 atoms): 121 to 1,321 s each on 32 vCPUs (AMD EPYC, Intel Xeon).", "HSE06 band edges of Si₂N₂O, at listed points and over the zone, in our DFT code (10 atoms): 11 s on 16 vCPUs (AMD EPYC).", "HSE06 band edges of LaTaO₄, at listed points and over the zone, in our DFT code (24 atoms): 39 s on 16 vCPUs (Intel Xeon)."]}